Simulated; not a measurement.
{"material": "Fm-3m GeTe(110) on Cmcm AgCuS(010)", "family": "junctions of semiconductors and insulators", "design": {"substrate": "AgCuS", "film": "GeTe Fm-3m", "fit": 1}, "method": "One abrupt interface between two stoichiometric slabs in vacuum, at 0 K, with the film strained to the substrate. The bulk runs that line the slabs up are on that build too, but HSE06's edges are from an earlier one, and keep the places that they have there against the middle of r²SCAN+rVV10's gap. Indices are on the axes of each space group's standard setting. Each crystal was relaxed beforehand in r²SCAN+rVV10 in VASP. The learned potential PET-MAD ranked its faces and endings, and with D3 chose the arrangement, and but for magnetic metals and some other magnets set the film's thinning and inner displacements and each slab's far face, which DFT at first holds as they are. On earlier builds of our DFT code (PAW, 480 eV, dipole correction), r²SCAN+rVV10 first relaxed up to 6 Å on each side of the interface, and the same atoms of each slab alone, for up to three pairs of endings. The reported pair is the one that then had the highest work of separation less the cost of its two cuts, which is the potential's less what the bare slabs gain in DFT. Our DFT code's own optimiser moved every atom of the film, in the joined cell and alone, and the substrate's outer layers in the joined cell. The bare substrate stayed as it was. In the joined cell and the film alone the film also started from the evenly strained crystal's heights, and the lower result counts. Band edges are those of the unstrained bulk crystals in HSE06, plus any spin–orbit shift, lined up by the atoms' potentials in each slab's middle, and followed to the interface along any field there. The spin–orbit shifts of GeTe are HSE06's own, on that build. They're how far the whole zone's edges move, against the mean potential, when the coupling is turned on. The spin–orbit shifts of AgCuS are from r²SCAN in VASP.", "check_against_measurements": {"summary": "The valence offsets were compared with published measurements on 103 pairs, whatever face was measured, and the conduction offsets on 40, many of them derived from measured gaps. They were 0.91 and 0.93 eV off (root mean square). Half of the valence offsets were within 0.38 eV, but 19 missed by over 1 eV, and the worst by 3.9 eV. Sorted afterwards, those with a face that is said to be made neutral by a partly filled plane, or with a warning of a field, did no better than predicting no change, and those with a gap of over 6 eV were about 1.2 eV off. The work and the dipole are unchecked. About a fifth of the library was added after this comparison: most of its magnets, ordered alloys and semimetals, every crystal of over 24 atoms, and those with Pr, Nd or a noble gas.", "properties": {"valence offset": {"bar": "missed, with a mean error in a change of 0.92 eV, against a bar of 0.35 and 1.76 for predicting no change", "least_change_taken_as_resolved": "0.95 eV"}, "conduction offset": {"bar": "missed, with a mean error in a change of 0.70 eV, against a bar of 0.35 and 1.42 for predicting no change", "least_change_taken_as_resolved": "0.95 eV"}}}, "known_limit": "Our DFT code often warns that a k-mesh, which is shifted off Γ, lacks the crystal's symmetry. For 107 bulk crystals with that warning, the HSE06 gaps were within 0.1 eV of VASP's. Its effect on the slabs is untested.", "warnings": ["Nothing tests how far the two crystals would react in time, or whether this interface could be grown. Other faces, endings or oxygen contents can give very different values."], "caution": "Some of these results are doubtful; see the notes after them.", "substrate": {"formula": "AgCuS", "space_group": "Cmcm", "lattice_lengths_A": [3.934, 6.718, 8.112], "face": "(010)", "cells_in_the_ending": 1, "outer_planes_before_relaxing": "S, Ag₂Cu at 1.3 Å, Cu at 1.6 Å, S at 2.7 Å", "on_the_relaxed_bare_face": "each element's outermost atom lies at a depth of 0.0 Å for S, 1.0 Å for Cu and 1.3 Å for Ag", "hse06_gap_eV": 1.13, "r2scan_rvv10_gap_without_spin_orbit_coupling_eV": 0.47, "spin_orbit_coupling_included": true, "bare_ionisation_energy_eV": 5.81, "bare_electron_affinity_eV": 4.68}, "film": {"formula": "GeTe", "space_group": "Fm-3m", "lattice_lengths_A": [5.945, 5.945, 5.945], "face": "(110)", "cells_in_the_ending": 1, "outer_planes_before_relaxing": "GeTe, GeTe at 2.1 Å", "on_the_relaxed_bare_face": "each element's outermost atom lies at a depth of 0.0 Å for Te and 0.3 Å for Ge", "note": "The lattice lengths are the unstrained crystal's, and the bare levels the strained film's.", "hse06_gap_eV": 0.26, "r2scan_rvv10_gap_without_spin_orbit_coupling_eV": 0.12, "spin_orbit_coupling_included": true, "bare_ionisation_energy_eV": 4.52, "bare_electron_affinity_eV": 4.26}, "fit": "4 cells of GeTe(110) on 3 of AgCuS(010), with [1-10] along [001], in 95.7 Å² and 214 atoms; the film is strained by −0.7% and −3.5% in the plane, and started at +4.3% along its normal", "values": {"valence_offset_eV": 0.68, "conduction_offset_eV": -0.19, "work_of_separation_J_per_m2": 0.42, "shortest_distance_across_A": 2.41, "interface_dipole_eV": -0.62, "alignment": "straddling (type I), with the lower conduction edge in GeTe and the higher valence edge in GeTe"}, "standard_errors": {}, "definitions": {"valence_offset_eV": "The film's valence edge less the substrate's.", "conduction_offset_eV": "The film's conduction edge less the substrate's.", "work_of_separation_J_per_m2": "The energy to part the interface into two relaxed slabs, with the film still strained.", "shortest_distance_across_A": "The shortest distance between an atom of the substrate and one of the film.", "interface_dipole_eV": "How far joining raises the film's levels against the substrate's, from where a common vacuum level puts them."}, "search": ["the learned potential PET-MAD, with D3's dispersion, relaxed 32 placings, and has a work of separation of 0.50 J/m² for this one", "AgCuS ends, before relaxing and in one cell of its face, in S, Ag₂Cu at 1.3 Å, Cu at 1.6 Å, S at 2.7 Å", "GeTe ends, before relaxing and in one cell of its face, in GeTe, GeTe at 2.1 Å"], "other_endings": [], "bonding": "shortest distance across 2.41 Å (Ge–S, the film's atom first); contacts within 1.17 times their covalent radii and 0.7 Å of both atoms' shortest: Ge–S 2.1 per nm² at 2.41–2.42 Å, Ge–Ag 2.1 per nm² at 2.57–2.59 Å, Te–Cu 1.0 per nm² at 2.59 Å, Te–Ag 3.1 per nm² at 2.98–3.24 Å", "structure": {"cell_A": [[0.0, 8.112, 0.0], [-11.802, 0.0, 0.0], [0.0, 0.0, 60.48]], "symbols": "S Cu Ag Ag Cu S S Cu Ag Ag Cu S S Cu Ag Ag Cu S S Cu Ag Ag Cu S S Cu Ag Ag Cu S S Cu Ag Ag Cu S S Cu Ag Ag Cu S S Cu Ag Ag Cu S S Cu Ag Ag Cu S S Cu Ag Ag Cu S S Cu Ag Ag Cu S S Cu Ag Ag Cu S S Cu Ag Ag Cu S S Cu Ag Ag Cu S S Cu Ag Ag Cu S S Cu Ag Ag Cu S S Cu Ag Ag Cu S S Cu Ag Ag Cu S S Cu Ag Ag Cu S S Cu Ag Ag Cu S S Cu Ag Ag Cu S Ge Te Ge Te Ge Te Ge Te Ge Te Ge Te Ge Te Ge Te Ge Te Ge Te Ge Te Ge Te Ge Te Ge Te Ge Te Ge Te Ge Te Ge Te Ge Te Ge Te Ge Te Ge Te Ge Te Ge Te Ge Te Ge Te Ge Te Ge Te Ge Te Ge Te Ge Te Ge Te Ge Te Ge Te Ge Te Ge Te Ge Te Ge Te Ge Te Ge Te Ge Te Ge Te Ge Te Ge Te", "substrate_atoms": 126, "positions_from_the_learned_potential_A": [[-7.86, 6.08, 7.1], [-5.89, 6.08, 8.16], [-7.85, 4.11, 8.52], [-7.86, 8.04, 8.52], [-5.89, 2.01, 9.05], [-3.93, 2.03, 9.81], [-5.89, 6.08, 10.5], [-3.93, 6.08, 11.58], [-5.89, 4.08, 11.9], [-5.9, 8.08, 11.92], [-3.93, 2.02, 12.13], [-5.9, 2.03, 13.22], [-3.93, 6.08, 13.86], [-5.9, 6.08, 14.94], [-7.87, 4.06, 15.22], [-7.87, 0.0, 15.22], [-5.9, 2.03, 15.5], [-7.87, 2.03, 16.58], [-5.9, 6.08, 17.22], [-7.87, 6.08, 18.3], [-5.9, 4.06, 18.58], [-5.9, 0.0, 18.58], [-7.87, 2.03, 18.85], [-5.9, 2.03, 19.94], [-7.87, 6.08, 20.58], [-5.9, 6.08, 21.66], [-7.87, 4.06, 21.94], [-7.87, 0.0, 21.94], [-5.9, 2.03, 22.21], [-7.87, 2.03, 23.3], [-5.9, 6.08, 23.94], [-7.92, 6.25, 25.12], [-5.88, 4.09, 25.22], [-5.63, 8.11, 25.29], [-7.88, 2.17, 25.55], [-5.9, 2.1, 26.54], [-7.43, 6.88, 27.3], [-5.49, 5.88, 27.54], [-7.85, 4.39, 27.44], [-8.09, 0.4, 29.04], [-6.08, 2.52, 28.74], [-7.99, 3.06, 29.57], [-3.92, 6.08, 7.1], [-1.95, 6.08, 8.16], [-3.92, 4.11, 8.52], [-3.93, 8.04, 8.52], [-1.96, 2.01, 9.05], [-11.8, 2.03, 9.81], [-1.96, 6.08, 10.5], [-11.79, 6.08, 11.58], [-1.96, 4.08, 11.9], [-1.97, 8.08, 11.92], [-0.0, 2.02, 12.13], [-1.97, 2.03, 13.22], [-0.0, 6.08, 13.86], [-1.97, 6.08, 14.94], [-3.93, 4.06, 15.22], [-3.93, 0.0, 15.22], [-1.97, 2.03, 15.5], [-3.93, 2.03, 16.58], [-1.97, 6.08, 17.22], [-3.93, 6.08, 18.3], [-1.97, 4.06, 18.58], [-1.97, 0.0, 18.58], [-3.93, 2.03, 18.85], [-1.97, 2.03, 19.94], [-3.93, 6.08, 20.58], [-1.97, 6.08, 21.66], [-3.93, 4.06, 21.94], [-3.93, 0.0, 21.94], [-1.97, 2.03, 22.21], [-3.93, 2.03, 23.3], [-1.97, 6.08, 23.94], [-3.92, 5.98, 25.24], [-1.86, 4.14, 25.52], [-2.09, 0.02, 25.28], [-3.84, 2.07, 25.59], [-1.97, 1.99, 26.8], [-3.34, 5.59, 27.6], [-1.7, 6.81, 28.9], [-4.11, 4.3, 29.6], [-3.89, 8.07, 27.7], [-2.08, 1.47, 29.21], [-4.32, 1.57, 29.63], [-11.79, 6.08, 7.1], [-9.82, 6.08, 8.16], [-11.79, 4.11, 8.52], [-11.79, 8.04, 8.52], [-9.83, 2.01, 9.05], [-7.86, 2.03, 9.81], [-9.83, 6.08, 10.5], [-7.86, 6.08, 11.58], [-9.83, 4.08, 11.9], [-9.84, 8.08, 11.92], [-7.87, 2.02, 12.13], [-9.83, 2.03, 13.22], [-7.87, 6.08, 13.86], [-9.83, 6.08, 14.94], [0.0, 4.06, 15.22], [0.0, 0.0, 15.22], [-9.83, 2.03, 15.5], [0.0, 2.03, 16.58], [-9.83, 6.08, 17.22], [0.0, 6.08, 18.3], [-9.83, 4.06, 18.58], [-9.83, 0.0, 18.58], [0.0, 2.03, 18.85], [-9.83, 2.03, 19.94], [0.0, 6.08, 20.58], [-9.83, 6.08, 21.66], [0.0, 4.06, 21.94], [0.0, 0.0, 21.94], [-9.83, 2.03, 22.21], [0.0, 2.03, 23.3], [-9.83, 6.08, 23.94], [-0.02, 6.29, 25.01], [-10.02, 4.22, 25.51], [-9.83, 0.16, 24.94], [-0.12, 2.03, 25.57], [-9.87, 2.03, 26.51], [-11.78, 6.66, 27.32], [-9.6, 6.54, 27.42], [-0.0, 4.38, 28.05], [-10.95, 8.07, 29.26], [-9.88, 2.42, 28.7], [-0.08, 2.48, 29.59], [-5.34, 0.04, 53.1], [-2.15, 0.04, 53.38], [-2.28, 2.07, 51.49], [-5.12, 2.07, 51.16], [-5.3, 0.04, 48.94], [-2.14, 0.04, 48.96], [-2.21, 2.06, 47.03], [-5.09, 2.06, 46.77], [-5.16, 0.03, 44.84], [-2.14, 0.03, 44.58], [-2.21, 2.06, 42.65], [-5.09, 2.06, 42.38], [-5.16, 0.03, 40.46], [-2.14, 0.03, 40.19], [-2.21, 2.06, 38.26], [-5.09, 2.06, 38.0], [-5.16, 0.05, 36.1], [-2.07, 0.03, 35.99], [-2.15, 2.14, 33.82], [-4.96, 2.09, 33.56], [-4.9, 0.16, 31.54], [-1.84, 7.81, 31.28], [-11.24, 0.04, 53.1], [-8.05, 0.04, 53.38], [-8.19, 2.07, 51.49], [-11.02, 2.07, 51.16], [-11.2, 0.04, 48.94], [-8.05, 0.04, 48.96], [-8.11, 2.06, 47.03], [-11.0, 2.06, 46.77], [-11.06, 0.03, 44.84], [-8.04, 0.03, 44.58], [-8.11, 2.06, 42.65], [-11.0, 2.06, 42.38], [-11.06, 0.03, 40.46], [-8.04, 0.03, 40.19], [-8.11, 2.06, 38.26], [-11.0, 2.06, 38.0], [-11.13, 8.09, 36.0], [-7.95, 0.08, 35.87], [-8.04, 2.12, 33.63], [-10.88, 2.05, 33.52], [-10.92, 8.02, 31.85], [-7.72, 0.03, 31.73], [-5.34, 4.09, 53.1], [-2.15, 4.1, 53.38], [-2.28, 6.13, 51.49], [-5.12, 6.12, 51.16], [-5.3, 4.09, 48.94], [-2.14, 4.09, 48.96], [-2.21, 6.12, 47.03], [-5.09, 6.12, 46.77], [-5.16, 4.09, 44.84], [-2.14, 4.09, 44.58], [-2.21, 6.12, 42.65], [-5.09, 6.12, 42.38], [-5.16, 4.09, 40.46], [-2.14, 4.09, 40.19], [-2.21, 6.12, 38.26], [-5.09, 6.12, 38.0], [-5.19, 4.16, 36.02], [-2.06, 4.06, 35.84], [-2.15, 6.06, 33.77], [-4.94, 6.11, 33.79], [-5.31, 4.25, 31.89], [-2.11, 4.1, 31.78], [-11.24, 4.09, 53.1], [-8.05, 4.1, 53.38], [-8.19, 6.13, 51.49], [-11.02, 6.12, 51.16], [-11.2, 4.09, 48.94], [-8.05, 4.09, 48.96], [-8.11, 6.12, 47.03], [-11.0, 6.12, 46.77], [-11.06, 4.09, 44.84], [-8.04, 4.09, 44.58], [-8.11, 6.12, 42.65], [-11.0, 6.12, 42.38], [-11.06, 4.09, 40.46], [-8.04, 4.09, 40.19], [-8.11, 6.12, 38.26], [-11.0, 6.12, 38.0], [-11.06, 4.07, 36.12], [-7.97, 4.1, 35.95], [-8.08, 6.21, 34.0], [-10.84, 6.14, 33.78], [-11.28, 3.93, 31.42], [-7.98, 4.39, 31.79]], "relaxed_positions_A": [[-7.86, 6.08, 7.1], [-5.89, 6.08, 8.16], [-7.85, 4.11, 8.52], [-7.86, 8.04, 8.52], [-5.89, 2.01, 9.05], [-3.93, 2.03, 9.81], [-5.89, 6.08, 10.5], [-3.93, 6.08, 11.58], [-5.89, 4.08, 11.9], [-5.9, 8.08, 11.92], [-3.93, 2.02, 12.13], [-5.9, 2.03, 13.22], [-3.93, 6.08, 13.86], [-5.9, 6.08, 14.94], [-7.87, 4.06, 15.22], [-7.87, 0.0, 15.22], [-5.9, 2.03, 15.5], [-7.87, 2.03, 16.58], [-5.9, 6.08, 17.22], [-7.87, 6.08, 18.3], [-5.9, 4.06, 18.58], [-5.9, 0.0, 18.58], [-7.87, 2.03, 18.85], [-5.9, 2.03, 19.94], [-7.87, 6.08, 20.58], [-5.9, 6.08, 21.66], [-7.87, 4.06, 21.94], [-7.87, 0.0, 21.94], [-5.9, 2.03, 22.21], [-7.87, 2.03, 23.3], [-5.9, 6.08, 23.94], [-7.89, 6.22, 25.01], [-5.89, 4.08, 25.28], [-5.74, 8.11, 25.32], [-7.82, 2.08, 25.55], [-5.9, 2.08, 26.61], [-7.6, 6.44, 27.27], [-5.55, 5.84, 27.69], [-8.04, 4.24, 28.21], [-8.08, -0.01, 29.03], [-6.13, 2.18, 28.87], [-8.1, 2.38, 29.74], [-3.92, 6.08, 7.1], [-1.95, 6.08, 8.16], [-3.92, 4.11, 8.52], [-3.93, 8.04, 8.52], [-1.96, 2.01, 9.05], [-11.8, 2.03, 9.81], [-1.96, 6.08, 10.5], [-11.79, 6.08, 11.58], [-1.96, 4.08, 11.9], [-1.97, 8.08, 11.92], [-0.0, 2.02, 12.13], [-1.97, 2.03, 13.22], [0.0, 6.08, 13.86], [-1.97, 6.08, 14.94], [-3.93, 4.06, 15.22], [-3.93, 0.0, 15.22], [-1.97, 2.03, 15.5], [-3.93, 2.03, 16.58], [-1.97, 6.08, 17.22], [-3.93, 6.08, 18.3], [-1.97, 4.06, 18.58], [-1.97, 0.0, 18.58], [-3.93, 2.03, 18.85], [-1.97, 2.03, 19.94], [-3.93, 6.08, 20.58], [-1.97, 6.08, 21.66], [-3.93, 4.06, 21.94], [-3.93, 0.0, 21.94], [-1.97, 2.03, 22.21], [-3.93, 2.03, 23.3], [-1.97, 6.08, 23.94], [-3.95, 6.03, 25.28], [-1.89, 4.17, 25.48], [-2.08, 0.01, 25.28], [-3.92, 2.05, 25.58], [-1.97, 2.04, 26.67], [-3.42, 5.65, 27.61], [-1.81, 6.68, 28.99], [-4.12, 4.35, 29.69], [-3.92, 8.13, 27.76], [-2.13, 1.98, 28.94], [-4.17, 1.68, 29.7], [-11.79, 6.08, 7.1], [-9.82, 6.08, 8.16], [-11.79, 4.11, 8.52], [-11.79, 8.04, 8.52], [-9.83, 2.01, 9.05], [-7.86, 2.03, 9.81], [-9.83, 6.08, 10.5], [-7.86, 6.08, 11.58], [-9.83, 4.08, 11.9], [-9.84, 8.08, 11.92], [-7.87, 2.02, 12.13], [-9.83, 2.03, 13.22], [-7.87, 6.08, 13.86], [-9.83, 6.08, 14.94], [0.0, 4.06, 15.22], [0.0, 0.0, 15.22], [-9.83, 2.03, 15.5], [0.0, 2.03, 16.58], [-9.83, 6.08, 17.22], [0.0, 6.08, 18.3], [-9.83, 4.06, 18.58], [-9.83, 0.0, 18.58], [0.0, 2.03, 18.85], [-9.83, 2.03, 19.94], [0.0, 6.08, 20.58], [-9.83, 6.08, 21.66], [0.0, 4.06, 21.94], [0.0, 0.0, 21.94], [-9.83, 2.03, 22.21], [0.0, 2.03, 23.3], [-9.83, 6.08, 23.94], [-0.0, 6.24, 25.12], [-9.88, 4.26, 25.63], [-9.87, 0.21, 24.76], [-0.07, 2.09, 25.55], [-9.84, 1.96, 26.42], [-11.87, 6.59, 27.41], [-9.74, 6.37, 27.67], [0.13, 4.28, 28.12], [-11.06, 7.81, 29.6], [-9.94, 2.02, 28.62], [-0.06, 2.35, 29.61], [-4.86, -0.0, 53.14], [-1.65, -0.0, 53.47], [-1.81, 2.04, 51.56], [-4.63, 2.03, 51.27], [-4.9, 0.02, 48.87], [-1.71, 0.01, 49.09], [-1.89, 2.02, 47.06], [-4.68, 2.02, 46.88], [-4.91, 0.0, 44.68], [-1.72, -0.02, 44.78], [-1.89, 2.09, 42.71], [-4.68, 2.04, 42.64], [-4.89, 0.1, 40.48], [-1.72, 0.0, 40.46], [-1.85, 2.0, 38.19], [-4.66, 2.05, 38.36], [-4.91, 0.03, 36.36], [-1.73, -0.07, 36.23], [-1.83, 2.13, 33.96], [-4.64, 2.09, 33.67], [-4.42, 0.18, 31.57], [-1.75, 7.75, 31.35], [-10.76, -0.01, 53.14], [-7.56, -0.0, 53.47], [-7.71, 2.03, 51.55], [-10.53, 2.02, 51.26], [-10.8, 0.01, 48.87], [-7.61, 0.01, 49.08], [-7.79, 2.03, 47.07], [-10.58, 2.02, 46.88], [-10.81, -0.05, 44.69], [-7.63, 0.01, 44.76], [-7.79, 2.06, 42.65], [-10.58, 2.02, 42.59], [-10.79, 0.03, 40.52], [-7.62, 0.03, 40.48], [-7.76, 2.07, 38.31], [-10.58, 2.0, 38.36], [-10.8, 7.98, 36.12], [-7.61, 0.06, 36.27], [-7.74, 2.14, 33.84], [-10.58, 1.99, 33.52], [-10.16, 7.9, 32.01], [-7.49, -0.08, 31.96], [-4.85, 4.06, 53.15], [-1.64, 4.06, 53.48], [-1.81, 6.08, 51.56], [-4.63, 6.08, 51.26], [-4.9, 4.06, 48.86], [-1.71, 4.05, 49.09], [-1.88, 6.12, 47.08], [-4.68, 6.1, 46.91], [-4.91, 4.11, 44.68], [-1.72, 4.07, 44.78], [-1.89, 6.07, 42.63], [-4.68, 6.09, 42.61], [-4.9, 4.06, 40.5], [-1.72, 4.02, 40.51], [-1.86, 6.19, 38.38], [-4.67, 6.09, 38.31], [-4.8, 4.19, 36.21], [-1.68, 3.99, 36.05], [-1.74, 6.14, 33.63], [-4.64, 6.14, 34.07], [-5.1, 4.31, 32.09], [-1.82, 4.02, 31.95], [-10.75, 4.05, 53.15], [-7.55, 4.05, 53.48], [-7.71, 6.08, 51.56], [-10.53, 6.07, 51.26], [-10.81, 4.04, 48.86], [-7.61, 4.06, 49.08], [-7.78, 6.1, 47.05], [-10.58, 6.08, 46.89], [-10.81, 4.09, 44.69], [-7.62, 4.07, 44.76], [-7.8, 6.1, 42.66], [-10.59, 6.07, 42.62], [-10.81, 3.96, 40.47], [-7.62, 4.08, 40.49], [-7.76, 6.14, 38.27], [-10.58, 6.07, 38.21], [-10.71, 4.02, 36.34], [-7.59, 4.07, 36.2], [-7.63, 6.17, 34.04], [-10.55, 6.05, 33.99], [-11.03, 3.77, 31.38], [-7.71, 4.27, 32.11]], "largest_force_eV_per_A": 0.033}, "notes_on_the_results": {"warnings": ["Spin–orbit coupling may close or invert GeTe's gap, so its edges may be out by a few tenths of an eV.", "The joined cell has rearranged, moving an atom of Ag in AgCuS by 1.2 Å, and another search could end elsewhere.", "Alone, the slab of AgCuS has rearranged, moving an atom of Cu by 2.1 Å. Its bare levels are that slab's, and the work is measured against it.", "The film is thin, and has vacuum above it, so one under an electrode could keep more polarisation. Where the cell is wide enough, it may have lost its field by splitting into columns that are polarised in opposite directions, in a pattern that depends on the cell and can differ between the joined cell and the film alone. The comparison with measurements had nearly rigid films, and doesn't test a freed one.", "The comparison with measurements had no search of the whole zone, and took every spin–orbit shift from r²SCAN, so it doesn't test how the edges of GeTe are found here."]}, "run_times": ["structure search with the learned potential PET-MAD and D3 (214 atoms): 492 s on 16 vCPUs (Intel Xeon).", "r²SCAN+rVV10 potentials and edges of a bulk crystal in our DFT code, 2 runs (2 to 6 atoms): 3 to 9 s each on 16 vCPUs (AMD EPYC).", "HSE06 band edges of a bulk crystal in our DFT code, 2 runs (2 to 6 atoms): 5 to 13 s each on 16 vCPUs (AMD EPYC).", "r²SCAN+rVV10 relaxation of a slab in our DFT code, 3 runs (88 to 214 atoms): 129 to 1,391 s each on 16 vCPUs (Intel Xeon).", "r²SCAN+rVV10 single point of a slab in our DFT code (214 atoms): 525 s on 60 vCPUs (Intel Xeon).", "r²SCAN+rVV10 single point of a slab in our DFT code, 2 runs (88 to 126 atoms): 248 to 249 s each on 16 vCPUs (Intel Xeon).", "r²SCAN+rVV10 single point of a slab in our DFT code, 3 runs (214 atoms): 195 to 471 s each on 32 vCPUs (AMD EPYC, Intel Xeon).", "r²SCAN+rVV10 single point of a slab in our DFT code (126 atoms): 291 s on 16 vCPUs (Intel Xeon).", "r²SCAN+rVV10 single point of a slab in our DFT code, 3 runs (88 atoms): 87 to 127 s each on 8 vCPUs (AMD EPYC, Intel Xeon).", "potentials and band edges of a bulk crystal in our DFT code, in r²SCAN+rVV10, 2 runs (2 to 6 atoms): 5 to 11 s each on 16 vCPUs (AMD EPYC, Intel Xeon).", "r²SCAN+rVV10 relaxation of a slab in our DFT code, by its own optimiser, 4 runs (88 to 214 atoms): 54 to 624 s each on 32 vCPUs (AMD EPYC, Intel Xeon).", "HSE06 band edges of AgCuS, at listed points and over the zone, in our DFT code (6 atoms): 13 s on 16 vCPUs (AMD EPYC).", "HSE06 band edges of GeTe, at listed points and over the zone, in our DFT code (2 atoms): 10 s on 16 vCPUs (AMD EPYC).", "HSE06 band edges of GeTe over the zone, without and with spin–orbit coupling, each started from r²SCAN, in our DFT code (2 atoms): 27 s on 16 vCPUs (Intel Xeon)."]}